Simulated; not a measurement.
{"series": "Thermal ALD from Ni(PF3)4 and SiH3Cl", "what_changes": "the film or its face", "about": "These values are gathered from the members' own records, and the series may have further members that aren't given here. A pair of members is compared in the methods that have both. The methods disagree on it if two put it in opposite orders, each by more than any stated margin, and it's otherwise too close to tell if one is within that margin. Signs are counted likewise. A percentage is null where the mean size is within the margin. Agreement between methods doesn't show that they're right.", "quantities": [{"quantity": "the width of the film's window of self-limited growth up to 400 °C, in K (25 for each temperature in it)", "methods_and_checks": ["Our own mean-field simulations of thermal ALD on one face of the film, every 25 °C from 50 to 650 °C, with rate constants from plane-wave DFT: rev-vdW-DF2's structures and vibrations, and each functional's single points. Doses are 10 Pa of the precursor for 2 s and 100 Pa of each co-reactant for 10 s. optB88-vdW is close kin to rev-vdW-DF2, and RPBE has no dispersion, which can give a molecule a false barrier to landing. The model has only the film's own surface and buries free carbon only where a quantity says so, so it can miss the decomposition that ends a real window. It assumes that by-products never return, so that an uphill cycle can run, that a dose of Si or B limits itself, and that just one layer of a compound film can react in a cycle, and mixes freely. It also assumes that H and a co-reactant's own species don't crowd the precursor's, though in DFT's layers they do. Many windows rest on that, so a note gives rev-vdW-DF2's value with shared crowding where it differs. Each cycle has its own list of steps, whose choice can change a carbon-bearing precursor's growth hundreds of times, and decide whether there is any. A full layer can jam, since a step's products need their whole size in it, which can give a false lack of growth. Growth can be very sensitive to those sizes: making one residue 7% smaller cut one cycle's a hundredfold, and giving fragments that differ only in H their own sizes, in place of one, moved some onsets by over 200 K, in several functionals alike. Growth counts as the film's where it's near its composition, the precursor doesn't go on depositing with its residues, and no one foreign solid stays favoured, with over one atom a nm² of its foreign elements on the face, through all the doses (in unlimited growth, the precursor's) of the last cycle, or of most of the last ones where they swing. One usually is after some dose, so a real film may be impure. Growth doesn't count as self-limited where a longer dose of the precursor, or of a co-reactant with Al or Zn, was found to raise the deposit steeply, to several layers. All four functionals put every checked deposition from a halide, a carbonyl or RuO4 too far uphill, by about half of its enthalpy's mean size, so a lack of growth, or etching, may be false even where they agree. This model missed our pass mark against published processes (70% of each outcome right, and temperatures within 50 K, better than guessing their median and 75% in order). So did an earlier version, whose cases guided its changes. It ran at its own doses, on flat faces, and is fitted to no case, but wasn't built blind to any. Growth counted, self-limited or not, at any temperature that the paper tried, unless one foreign solid stayed favoured. The figures are rev-vdW-DF2's. Its new cases are too few for a pass. Of 6 processes that grew the metal, it grew it in 3, but all of those are just old cases with one more dose. In 6 that grew an oxide or a nitride, it grew no metal, but nothing else either. For 7 precursors, its temperatures of decomposition were a mean 219 K from the published ones (42% of the absolute temperature; +162 K with its sign), or 120 K (23%; +40 K) if their carbon can become graphite, against 85 K for guessing their median. Many of the published ones are only upper bounds, and one is disputed. On the old cases, which are no test of the changes, it grew the metal in 19 of the 24 that did (RPBE in 4, and rev-vdW-DF2 in 2 if every adsorbate crowds every other), and wrongly in 3 of the 11 that didn't. It was off by 78 K (16%; +58 K) in 18 lowest reported temperatures of growth, against 47 K for guessing, and by 267 K (50%; +255 K) in 8 of decomposition, or 126 K (24%; +37 K) with graphite, against 86 K. Temperatures outside 50 to 650 °C count as those ends, and without graphite 9 of the 15 precursors didn't decompose below 650 °C. Most of the processes that grew the metal burn the ligands of Ru, Rh or Ir, and none confirms the model's growth from a chloride, or of a silicide or an aluminide. The model also missed our pass mark on published processes for Co, Cu, Ni, Pt, W and four nitrides, with no silicide or aluminide among them. They were listed beforehand, but the model was then changed after runs on closely related cycles, and a few weren't calculated. In rev-vdW-DF2 it grew the metal in 13 of 15 that did (7 if every adsorbate crowds every other, and 4 in RPBE), though two of those were only a Cu precursor's own decomposition. The count stayed at 13 until more of nitrogen's steps were added, which made it 14, but that came after these results had been seen, so the gain is no test. It grew the metal in just 2 of 12 more that had been set aside as poorer tests. It grew a conducting nitride in 2 of 10 that did, and only from 450 °C. Of 28 that gave an oxide, another nitride or nothing, it wrongly grew the conductor in 11 (4 with that crowding), and nothing in 14. With O₂ or O₃ as the only co-reactant, all 12 processes of Co, Cu, Ni and W really gave oxides, but it gave the metal in 7. It was off by a mean 122 K (23% of the absolute temperature; +89 K with its sign) in 11 lowest reported temperatures of growth, most of all on the nitrides, against 79 K for guessing their median. In 11 temperatures of decomposition, many only bounds and none on Cu or Ni, it was off by 264 K (51%; +264 K), or 135 K (26%; +84 K) with graphite, against 66 K. Those figures count as 650 °C the 2 that didn't grow below that, and the 7 that didn't decompose (1 with graphite)."], "members": [{"member": "NiSi(010)", "rev-vdW-DF2": 0.0, "r²SCAN+rVV10": 0.0, "optB88-vdW": 0.0, "RPBE": 0.0}, {"member": "NiSi(111)", "rev-vdW-DF2": 0.0, "r²SCAN+rVV10": 0.0, "optB88-vdW": 0.0, "RPBE": 0.0}, {"member": "NiSi₂(111)", "rev-vdW-DF2": 0.0, "r²SCAN+rVV10": 0.0, "optB88-vdW": 0.0, "RPBE": 0.0}, {"member": "δ-Ni₂Si(100)", "note": "Any metal from the precursor by itself grows at this compound face's rates, though it would soon cover the face, so such growth may be false. Near or below the simulated amounts of F*, Si* and SiCl*, DFT's layers rebuild the face or react, so their saturation is unsure, and a real face may go on reacting.", "rev-vdW-DF2": 0.0, "r²SCAN+rVV10": 0.0, "optB88-vdW": 0.0, "RPBE": 0.0}], "agreement": {"margin": 25.0, "all methods but RPBE": {"on_each_member's_sign": {"agree": 0, "disagree": 0, "too_close_to_tell": 4}, "on_each_pair's_order": {"agree": 0, "disagree": 0, "too_close_to_tell": 6}}, "all methods": {"on_each_member's_sign": {"agree": 0, "disagree": 0, "too_close_to_tell": 4}, "on_each_pair's_order": {"agree": 0, "disagree": 0, "too_close_to_tell": 6}}, "r²SCAN+rVV10 against rev-vdW-DF2": {"on_each_member's_sign": {"agree": 0, "disagree": 0, "too_close_to_tell": 4}, "on_each_pair's_order": {"agree": 0, "disagree": 0, "too_close_to_tell": 6}, "mean_difference": 0.0, "mean_absolute_difference_as_percent_of_the_mean_size": null, "mean_absolute_difference_in_changes_between_members_as_percent_of_their_mean_size": null}, "optB88-vdW against rev-vdW-DF2": {"on_each_member's_sign": {"agree": 0, "disagree": 0, "too_close_to_tell": 4}, "on_each_pair's_order": {"agree": 0, "disagree": 0, "too_close_to_tell": 6}, "mean_difference": 0.0, "mean_absolute_difference_as_percent_of_the_mean_size": null, "mean_absolute_difference_in_changes_between_members_as_percent_of_their_mean_size": null}, "RPBE against rev-vdW-DF2": {"on_each_member's_sign": {"agree": 0, "disagree": 0, "too_close_to_tell": 4}, "on_each_pair's_order": {"agree": 0, "disagree": 0, "too_close_to_tell": 6}, "mean_difference": 0.0, "mean_absolute_difference_as_percent_of_the_mean_size": null, "mean_absolute_difference_in_changes_between_members_as_percent_of_their_mean_size": null}}}]}